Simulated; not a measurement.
{"material": "I4₁/a CaZnF₄(001) on Fm-3m Xe(111)", "family": "junctions of semiconductors and insulators", "design": {"substrate": "Xe", "film": "CaZnF4", "fit": 1}, "method": "One abrupt interface between two stoichiometric slabs in vacuum, at 0 K, with the film strained to the substrate. Indices are on the axes of each space group's standard setting. Each crystal was relaxed beforehand in r²SCAN+rVV10 in VASP. The learned potential PET-MAD ranked its faces and endings, and with D3 chose the arrangement, and but for magnetic metals and some other magnets set the film's thinning and inner displacements and each slab's far face, which DFT holds as they are. r²SCAN+rVV10 in our DFT code (PAW, 480 eV, dipole correction) relaxed up to 6 Å on each side of the interface, and the same atoms of each slab alone, for up to three pairs of endings. The values are those of the pair with the highest work of separation less the cost of its two cuts, which is the potential's less what the bare slabs gain in DFT. Band edges are those of the unstrained bulk crystals in HSE06, plus any spin–orbit shift from r²SCAN in VASP, lined up by the atoms' potentials in each slab's middle, and followed to the interface along any field there.", "check_against_measurements": {"summary": "The valence offsets were compared with published measurements on 103 pairs, whatever face was measured, and the conduction offsets on 40, many of them derived from measured gaps. They were 0.91 and 0.93 eV off (root mean square). Half of the valence offsets were within 0.38 eV, but 19 missed by over 1 eV, and the worst by 3.9 eV. Sorted afterwards, those with a face that is said to be made neutral by a partly filled plane, or with a warning of a field, did no better than predicting no change, and those with a gap of over 6 eV were about 1.2 eV off. The work and the dipole are unchecked. About a fifth of the library was added after this comparison: most of its magnets, ordered alloys and semimetals, every crystal of over 24 atoms, and those with Pr, Nd or a noble gas.", "properties": {"valence offset": {"bar": "missed, with a mean error in a change of 0.92 eV, against a bar of 0.35 and 1.76 for predicting no change", "least_change_taken_as_resolved": "0.95 eV"}, "conduction offset": {"bar": "missed, with a mean error in a change of 0.70 eV, against a bar of 0.35 and 1.42 for predicting no change", "least_change_taken_as_resolved": "0.95 eV"}}}, "known_limit": "Our DFT code often warns that a k-mesh, which is shifted off Γ, lacks the crystal's symmetry. For 107 bulk crystals with that warning, the HSE06 gaps were within 0.1 eV of VASP's. Its effect on the slabs is untested.", "warnings": ["Nothing tests how far the two crystals would react in time, or whether this interface could be grown. Other faces, endings or oxygen contents can give very different values."], "substrate": {"formula": "Xe", "space_group": "Fm-3m", "lattice_lengths_A": [6.121, 6.121, 6.121], "face": "(111)", "cells_in_the_ending": 1, "outer_planes_before_relaxing": "Xe, Xe at 3.5 Å", "hse06_gap_eV": 6.97, "r2scan_rvv10_gap_without_spin_orbit_coupling_eV": 6.83, "spin_orbit_coupling_included": true, "bare_ionisation_energy_eV": 7.96, "bare_electron_affinity_eV": 0.99}, "film": {"formula": "CaZnF4", "space_group": "I4_1/a", "lattice_lengths_A": [5.239, 5.239, 10.921], "face": "(001)", "cells_in_the_ending": 1, "outer_planes_before_relaxing": "F₂, CaZn at 1.0 Å, F₂ at 2.0 Å, F₂ at 2.7 Å", "on_the_relaxed_bare_face": "each element's outermost atom lies at a depth of 0.0 Å for F, 0.9 Å for Zn and 1.0 Å for Ca", "note": "The lattice lengths are the unstrained crystal's, and the bare levels the strained film's.", "hse06_gap_eV": 7.82, "r2scan_rvv10_gap_without_spin_orbit_coupling_eV": 6.02, "spin_orbit_coupling_included": true, "bare_ionisation_energy_eV": 10.53, "bare_electron_affinity_eV": 2.71}, "fit": "3 cells of CaZnF₄(001) on 5 of Xe(111), with [110] along [1-21], in 81.1 Å² and 156 atoms; the film is strained by +1.2% and −2.6% in the plane and +0.7% along its normal", "values": {"valence_offset_eV": -2.44, "conduction_offset_eV": -1.59, "work_of_separation_J_per_m2": 0.16, "shortest_distance_across_A": 3.48, "interface_dipole_eV": 0.12, "alignment": "staggered (type II), with the lower conduction edge in CaZnF₄ and the higher valence edge in Xe"}, "standard_errors": {}, "definitions": {"valence_offset_eV": "The film's valence edge less the substrate's.", "conduction_offset_eV": "The film's conduction edge less the substrate's.", "work_of_separation_J_per_m2": "The energy to part the interface into two relaxed slabs, with the film still strained.", "shortest_distance_across_A": "The shortest distance between an atom of the substrate and one of the film.", "interface_dipole_eV": "How far joining raises the film's levels against the substrate's, from where a common vacuum level puts them."}, "search": ["the learned potential PET-MAD, with D3's dispersion, relaxed 32 placings, and has a work of separation of 0.15 J/m² for this one", "CaZnF₄ ends, before relaxing and in one cell of its face, in F₂, CaZn at 1.0 Å, F₂ at 2.0 Å, F₂ at 2.7 Å"], "other_endings": [], "bonding": "shortest distance across 3.48 Å (F–Xe, the film's atom first); contacts within 1.17 times their covalent radii and 0.7 Å of both atoms' shortest: none", "structure": {"cell_A": [[0.0, 7.497, 0.0], [-10.82, -3.748, 0.0], [0.0, 0.0, 53.76]], "symbols": "Xe Xe Xe Xe Xe Xe Xe Xe Xe Xe Xe Xe Xe Xe Xe Xe Xe Xe Xe Xe Xe Xe Xe Xe Xe Xe Xe Xe Xe Xe F F Ca Zn F F F F Ca Zn F F F F Ca Zn F F F F Ca Zn F F F F Ca Zn F F F F Ca Zn F F F F Ca Zn F F F F Ca Zn F F F F Ca Zn F F F F Ca Zn F F F F Ca Zn F F F F Ca Zn F F F F Ca Zn F F F F Ca Zn F F F F Ca Zn F F F F Ca Zn F F F F Ca Zn F F F F Ca Zn F F F F Ca Zn F F F F Ca Zn F F F F Ca Zn F F", "substrate_atoms": 30, "positions_from_the_learned_potential_A": [[-6.5, 1.24, 7.13], [-8.67, 2.5, 10.75], [-10.82, 3.75, 14.36], [-6.49, 1.25, 17.89], [-8.63, 2.51, 21.51], [-8.6, -0.02, 25.21], [-2.17, 1.24, 7.13], [-4.34, 2.5, 10.75], [-6.49, 3.75, 14.36], [-2.16, 1.25, 17.89], [-4.3, 2.52, 21.49], [-4.28, -0.03, 25.1], [-4.34, 4.99, 7.13], [-6.5, -1.25, 10.75], [-8.66, -0.0, 14.36], [-4.33, 5.0, 17.89], [-6.47, -1.24, 21.5], [-6.44, 3.69, 25.18], [-8.66, -2.51, 7.13], [-0.01, 2.5, 10.75], [-2.16, 3.75, 14.36], [-8.66, -2.5, 17.89], [-10.79, -1.23, 21.5], [-10.77, -3.71, 25.16], [-0.01, 4.99, 7.13], [-2.18, 6.25, 10.75], [-4.33, 0.0, 14.36], [-10.82, 1.25, 17.89], [-2.13, 6.26, 21.49], [-2.12, 3.78, 25.13], [-6.83, 3.9, 46.63], [-6.53, -0.14, 46.62], [-6.68, 1.88, 45.6], [-6.68, -1.86, 45.87], [-8.73, 1.55, 44.76], [-4.63, 2.22, 44.76], [-6.43, 0.38, 43.84], [-6.93, 3.39, 43.85], [-8.48, 0.01, 42.96], [-4.88, 0.01, 42.78], [-4.63, 1.71, 41.9], [-8.74, 2.07, 41.9], [-6.92, 0.21, 41.17], [-6.44, 3.56, 41.18], [-6.68, -1.86, 40.13], [-6.68, 1.89, 40.24], [-5.12, 1.58, 39.15], [-8.23, 2.19, 39.15], [-6.43, 4.07, 38.41], [-6.93, -0.29, 38.41], [-4.88, 0.01, 37.43], [-8.48, 0.01, 37.32], [-8.25, 1.69, 36.38], [-5.12, 2.09, 36.38], [-6.92, 3.96, 35.67], [-6.44, -0.19, 35.68], [-6.68, 1.89, 34.63], [-6.68, -1.86, 34.74], [-8.73, 1.58, 33.65], [-4.63, 2.19, 33.65], [-6.45, 0.35, 32.87], [-6.9, 3.43, 32.87], [-8.48, 0.01, 31.91], [-4.87, 0.01, 31.84], [-4.6, 1.69, 30.93], [-8.74, 2.09, 30.93], [-6.92, 0.22, 30.04], [-6.43, 3.55, 30.06], [-6.68, -1.86, 29.21], [-6.68, 1.89, 29.08], [-5.03, 1.75, 28.16], [-8.33, 2.03, 28.15], [-3.22, 0.16, 46.63], [-2.93, 3.61, 46.62], [-3.07, 5.63, 45.6], [-3.07, 1.88, 45.87], [-5.12, 5.3, 44.76], [-1.02, 5.97, 44.76], [-2.82, 4.13, 43.84], [-3.33, -0.35, 43.85], [-4.88, 3.76, 42.96], [-1.27, 3.76, 42.78], [-1.02, 5.45, 41.9], [-5.13, -1.68, 41.9], [-3.32, 3.96, 41.17], [-2.84, -0.19, 41.18], [-3.07, 1.89, 40.13], [-3.07, 5.63, 40.24], [-1.52, 5.33, 39.15], [-4.63, -1.55, 39.15], [-2.82, 0.32, 38.41], [-3.32, 3.45, 38.41], [-1.27, 3.76, 37.43], [-4.87, 3.76, 37.32], [-4.64, 5.43, 36.38], [-1.51, 5.84, 36.38], [-3.32, 0.21, 35.67], [-2.84, 3.56, 35.68], [-3.07, 5.64, 34.63], [-3.07, 1.89, 34.74], [-5.12, 5.33, 33.65], [-1.02, 5.94, 33.65], [-2.84, 4.1, 32.87], [-3.29, -0.32, 32.86], [-4.87, 3.76, 31.91], [-1.27, 3.76, 31.84], [-0.99, 5.43, 30.93], [-5.14, -1.66, 30.93], [-3.3, 3.97, 30.06], [-2.82, -0.2, 30.05], [-3.07, 1.89, 29.21], [-3.07, 5.63, 29.07], [-1.41, 5.52, 28.15], [-4.72, 5.74, 28.15], [-10.44, 0.16, 46.63], [-10.14, 3.61, 46.62], [-10.29, -1.86, 45.6], [-10.29, 1.88, 45.87], [-1.51, 1.55, 44.76], [-8.24, -1.53, 44.76], [-10.04, -3.37, 43.84], [-10.54, -0.35, 43.85], [-1.27, 0.01, 42.96], [-8.48, 3.76, 42.78], [-8.24, -2.04, 41.9], [-1.52, 2.07, 41.9], [-10.53, -3.54, 41.17], [-10.05, -0.19, 41.18], [-10.28, 1.89, 40.13], [-10.28, -1.86, 40.24], [-8.73, -2.17, 39.15], [-1.02, 2.19, 39.15], [-10.04, 0.32, 38.41], [-10.53, 3.45, 38.41], [-8.48, 3.76, 37.43], [-1.27, 0.01, 37.32], [-1.04, 1.69, 36.38], [-8.73, -1.66, 36.38], [-10.53, 0.21, 35.67], [-10.05, 3.56, 35.68], [-10.28, -1.86, 34.63], [-10.28, 1.89, 34.74], [-1.52, 1.58, 33.65], [-8.23, -1.55, 33.65], [-10.06, -3.4, 32.87], [-10.51, -0.32, 32.86], [-1.26, 0.01, 31.91], [-8.48, 3.76, 31.84], [-8.2, -2.06, 30.93], [-1.53, 2.09, 30.93], [-10.52, -3.53, 30.07], [-10.03, -0.2, 30.04], [-10.28, 1.89, 29.21], [-10.28, -1.87, 29.08], [-8.63, -2.02, 28.15], [-1.11, 2.01, 28.16]], "relaxed_positions_A": [[-6.5, 1.24, 7.13], [-8.67, 2.5, 10.75], [-10.82, 3.75, 14.36], [-6.49, 1.25, 17.89], [-8.61, 2.53, 21.59], [-8.63, 0.02, 25.22], [-2.17, 1.24, 7.13], [-4.34, 2.5, 10.75], [-6.49, 3.75, 14.36], [-2.16, 1.25, 17.89], [-4.3, 2.5, 21.54], [-4.25, -0.02, 25.16], [-4.34, 4.99, 7.13], [-6.5, -1.25, 10.75], [-8.66, 0.0, 14.36], [-4.33, 5.0, 17.89], [-6.47, -1.25, 21.58], [-6.45, 3.76, 25.48], [-8.66, -2.51, 7.13], [-0.01, 2.5, 10.75], [-2.16, 3.75, 14.36], [-8.66, -2.5, 17.89], [-10.79, -1.23, 21.54], [-10.73, -3.74, 25.39], [-0.01, 4.99, 7.13], [-2.18, 6.25, 10.75], [-4.33, 0.0, 14.36], [-10.82, 1.25, 17.89], [-2.11, 6.26, 21.55], [-2.16, 3.74, 25.19], [-6.83, 3.9, 46.55], [-6.53, -0.14, 46.55], [-6.68, 1.88, 45.53], [-6.68, -1.87, 45.8], [-8.73, 1.55, 44.69], [-4.63, 2.22, 44.69], [-6.43, 0.38, 43.77], [-6.93, 3.39, 43.78], [-8.48, 0.01, 42.89], [-4.88, 0.01, 42.71], [-4.63, 1.7, 41.82], [-8.74, 2.07, 41.83], [-6.92, 0.21, 41.1], [-6.44, 3.56, 41.1], [-6.68, -1.86, 40.06], [-6.68, 1.89, 40.17], [-5.12, 1.58, 39.08], [-8.23, 2.19, 39.08], [-6.43, 4.07, 38.33], [-6.93, -0.29, 38.34], [-4.88, 0.01, 37.35], [-8.48, 0.01, 37.25], [-8.25, 1.68, 36.31], [-5.12, 2.09, 36.31], [-6.92, 3.96, 35.6], [-6.44, -0.19, 35.61], [-6.68, 1.89, 34.56], [-6.68, -1.86, 34.67], [-8.73, 1.58, 33.58], [-4.63, 2.19, 33.58], [-6.45, 0.34, 32.81], [-6.91, 3.43, 32.81], [-8.48, 0.01, 31.83], [-4.87, 0.01, 31.77], [-4.6, 1.69, 30.88], [-8.75, 2.08, 30.87], [-6.91, 0.21, 30.0], [-6.44, 3.55, 30.01], [-6.68, -1.87, 29.13], [-6.68, 1.89, 29.03], [-5.02, 1.75, 28.13], [-8.32, 2.03, 28.12], [-3.22, 0.16, 46.55], [-2.93, 3.61, 46.55], [-3.07, 5.63, 45.53], [-3.07, 1.88, 45.8], [-5.12, 5.3, 44.69], [-1.02, 5.97, 44.69], [-2.82, 4.13, 43.77], [-3.33, -0.36, 43.78], [-4.88, 3.76, 42.89], [-1.27, 3.76, 42.71], [-1.02, 5.45, 41.82], [-5.13, -1.68, 41.83], [-3.32, 3.96, 41.1], [-2.84, -0.19, 41.1], [-3.07, 1.89, 40.06], [-3.07, 5.63, 40.17], [-1.51, 5.33, 39.08], [-4.63, -1.55, 39.08], [-2.82, 0.32, 38.33], [-3.32, 3.45, 38.34], [-1.27, 3.76, 37.35], [-4.87, 3.76, 37.25], [-4.64, 5.43, 36.31], [-1.51, 5.83, 36.31], [-3.32, 0.21, 35.6], [-2.84, 3.56, 35.61], [-3.07, 5.63, 34.56], [-3.07, 1.89, 34.67], [-5.12, 5.33, 33.58], [-1.02, 5.94, 33.58], [-2.84, 4.09, 32.82], [-3.3, -0.32, 32.81], [-4.87, 3.76, 31.84], [-1.27, 3.76, 31.77], [-0.99, 5.44, 30.87], [-5.15, -1.66, 30.87], [-3.29, 3.96, 30.02], [-2.84, -0.19, 30.01], [-3.07, 1.89, 29.14], [-3.07, 5.63, 29.04], [-1.42, 5.53, 28.13], [-4.72, 5.72, 28.13], [-10.44, 0.16, 46.55], [-10.14, 3.61, 46.55], [-10.29, -1.86, 45.53], [-10.29, 1.88, 45.8], [-1.51, 1.55, 44.69], [-8.24, -1.53, 44.69], [-10.03, -3.37, 43.77], [-10.54, -0.36, 43.78], [-1.27, 0.01, 42.89], [-8.48, 3.76, 42.71], [-8.24, -2.04, 41.82], [-1.52, 2.07, 41.83], [-10.53, -3.54, 41.1], [-10.05, -0.19, 41.1], [-10.28, 1.89, 40.06], [-10.28, -1.86, 40.17], [-8.73, -2.17, 39.08], [-1.02, 2.19, 39.08], [-10.04, 0.32, 38.33], [-10.53, 3.45, 38.34], [-8.48, 3.76, 37.35], [-1.27, 0.01, 37.25], [-1.04, 1.68, 36.31], [-8.72, -1.66, 36.31], [-10.53, 0.21, 35.6], [-10.05, 3.56, 35.61], [-10.28, -1.86, 34.56], [-10.28, 1.89, 34.67], [-1.51, 1.58, 33.58], [-8.23, -1.55, 33.58], [-10.05, -3.41, 32.82], [-10.51, -0.32, 32.81], [-1.26, 0.01, 31.84], [-8.48, 3.76, 31.77], [-8.21, -2.06, 30.87], [-1.53, 2.08, 30.88], [-10.52, -3.53, 30.02], [-10.04, -0.19, 29.99], [-10.28, 1.89, 29.13], [-10.28, -1.87, 29.03], [-8.63, -2.03, 28.13], [-1.11, 2.03, 28.13]], "largest_force_eV_per_A": 0.04}, "run_times": ["structure search with the learned potential PET-MAD and D3 (156 atoms): 418 s on 16 vCPUs (AMD EPYC).", "r²SCAN+rVV10 potentials and edges of a bulk crystal in our DFT code, 2 runs (1 to 12 atoms): 4 to 9 s each on 16 vCPUs (AMD EPYC).", "HSE06 band edges of a bulk crystal in our DFT code, 2 runs (1 to 12 atoms): 6 to 11 s each on 16 vCPUs (AMD EPYC).", "r²SCAN+rVV10 relaxation of a slab in our DFT code, 3 runs (30 to 156 atoms): 29 to 329 s each on 16 vCPUs (AMD EPYC).", "r²SCAN+rVV10 single point of a slab in our DFT code, 3 runs (30 to 156 atoms): 15 to 153 s each on 16 vCPUs (AMD EPYC)."]}